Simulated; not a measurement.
{"title": "Ordered monolayers of R–COOH (R = octyl) on bare θ-TaN(0001), ending in Ta", "method": "Plane-wave PAW DFT in VASP 6.6.1, at 0 K with no vibrations. rev-vdW-DF2 relaxed the structures, and r²SCAN+rVV10, optB88-vdW and BEEF-vdW are single points on those. The three vdW-DFs use VASP's recommended PAW datasets at 500 eV, and r²SCAN+rVV10 harder ones at 600 eV. The single points have real-space projectors, a dipole correction and on a metal a finer mesh of k-points than the relaxations. Smearing is Gaussian, of 0.15 eV on a metal and otherwise 0.03, and energies are extrapolated to none. At each density, rigid molecules with extended chains were packed from random starts, the learned potential PET-MAD-S with D3 relaxed and varied the best of those, and DFT relaxed the lowest few. The free molecule is the lowest of up to four conformers, with its chain extended. A second search on the potential began from the lowest arrangements of the heads and their protons that it had found with ethyl tails.", "known_errors": "This kind of calculation missed our marks against measured monolayers, each of which was compared at its measured density, or else at the one with the lowest energy per molecule. For 33 layers the change of work function was off by 0.5 to 0.6 eV (69 to 87%, by the functional), mostly too negative, which is about as poor as guessing one value. Only 8 of those were measured from a clean face, and there rev-vdW-DF2 was off by 0.4 eV (56%). The tilts of 22 were off by 23° (109%), mostly too large. The thicknesses of 13 were off by 18%, and the densities of 18 by 19%, both mostly too small. The energies are unchecked. A second, harder search of 55 random layers found a packing over 0.1 eV lower for 3 of them, by up to 0.3 eV (16%). It moved their changes of work function, which depend strongly on the packing, by about 0.14 eV (12%) on average, and by up to 1.6 eV. Finer k-points moved 16 layers' energies by at most 0.02 eV (0.3% on average). The layer is a perfect crystal with at most three molecules in its cell, on a flat face. So small a cell can space the heads unevenly, which overstates a layer's crowding. A real layer has disordered chains, domains and pinholes, and may rebuild the face, as thiolates do on Cu, Ag and Au by binding adatoms. The search started from the stated form of the head, with acidic protons free to move, so another form may be lower. No barrier to forming the layer, or to its falling apart, was calculated. The energies leave out the entropy that a gas loses on binding, and any solvent, so they don't by themselves say which density forms. ", "face": {"name": "bare θ-TaN(0001), ending in Ta", "made": "The slab was cut from the bulk crystal, with 7 atomic layers, and Ta outermost on both sides. The lowest 3 are held at the bulk's places. It keeps the lattice constants of r²SCAN+rVV10, and was relaxed again in each layer's own cell.", "caveat": "θ-TaN has the structure of WC, and isn't the usual hexagonal phase, ε. Barrier films are mostly cubic or amorphous.", "known_error": "The values are for the face as it was prepared, unless a doubt says otherwise."}, "molecule": {"formula": "C₉H₁₈O₂", "smiles": "OC(=O)CCCCCCCC", "R": "octyl"}, "equation": "R–COOH → RCOO* + ½ H₂", "notation": "* marks what is on the face, and a negative energy is downhill from the clean face and the gas. A tilt is from the face's normal, and the thickness runs from the clean face's highest atom to each molecule's highest, both other than H, and is averaged over the cell's molecules. The change of work function is that of the vacuum level over the face, against that under the slab.", "layers": [{"molecules_per_nm²": 5.38, "area_per_molecule_Å²": 18.6, "molecules_in_the_cell": 2, "k_points": "6×9", "energy_per_area_in_rev-vdW-DF2_eV_per_nm²": -18.2, "work_function_of_the_clean_slab_eV": {"rev-vdW-DF2": 5.29, "r²SCAN+rVV10": 5.24, "optB88-vdW": 5.27, "BEEF-vdW": 5.25}, "tilt_of_each_tail_degrees": [29, 28], "thickness_Å": 11.2, "gauche_bonds_within_the_cell's_tails": 0, "each_molecule's_bonds_to_the_face_Å": ["O–Ta 2.07, O–Ta 2.07", "O–Ta 1.99, O–Ta 2.00, C–Ta 2.42, C–Ta 2.44, C–Ta 2.48"], "packings_relaxed_with_the_potential": 236, "DFT's_other_packings_above_it_eV_per_molecule": [0.04, 0.1], "notes_on_the_results": {"doubts": ["A carboxylate has bent over, and binds through its carbon too, with two single C–O bonds. Its dipole is unlike the upright form's."]}}, {"molecules_per_nm²": 4.48, "area_per_molecule_Å²": 22.3, "molecules_in_the_cell": 1, "k_points": "9×9", "energy_per_area_in_rev-vdW-DF2_eV_per_nm²": -16.6, "work_function_of_the_clean_slab_eV": {"rev-vdW-DF2": 5.31, "r²SCAN+rVV10": 5.25, "optB88-vdW": 5.27, "BEEF-vdW": 5.26}, "tilt_of_each_tail_degrees": [41], "thickness_Å": 9.8, "gauche_bonds_within_the_cell's_tails": 0, "packings_relaxed_with_the_potential": 220, "DFT's_other_packings_above_it_eV_per_molecule": [0.14, 0.2, 0.36], "notes_on_the_results": {"doubts": ["A carboxylate has bent over, and binds through its carbon too, with two single C–O bonds. Its dipole is unlike the upright form's."]}}, {"molecules_per_nm²": 3.84, "area_per_molecule_Å²": 26.0, "molecules_in_the_cell": 2, "k_points": "4×8", "energy_per_area_in_rev-vdW-DF2_eV_per_nm²": -14.7, "work_function_of_the_clean_slab_eV": {"rev-vdW-DF2": 5.29, "r²SCAN+rVV10": 5.24, "optB88-vdW": 5.26, "BEEF-vdW": 5.25}, "tilt_of_each_tail_degrees": [43, 50], "thickness_Å": 9.0, "gauche_bonds_within_the_cell's_tails": 0, "each_molecule's_bonds_to_the_face_Å": ["O–Ta 2.15, O–Ta 2.17, O–Ta 2.20, O–Ta 2.21, O–Ta 2.23, C–Ta 2.30, C–Ta 2.55, C–Ta 2.62, O–Ta 2.80"], "packings_relaxed_with_the_potential": 240, "DFT's_other_packings_above_it_eV_per_molecule": [0.18, 0.27], "notes_on_the_results": {"doubts": ["A carboxylate has bent over, and binds through its carbon too, with two single C–O bonds. Its dipole is unlike the upright form's."]}}], "between_the_densities": {"molecules_per_nm²_with_the_lowest_energy_per_molecule": {"rev-vdW-DF2": 3.84, "r²SCAN+rVV10": 3.84, "optB88-vdW": 3.84, "BEEF-vdW": 3.84}, "one_density_is_within_0.05_eV_of_the_lowest_in_every_method": true, "note": "An added molecule's energy is a small difference between two layers, which magnifies their errors several times."}, "structure_of_one_layer": {"molecules_per_nm²": 4.48, "cell_Å": [[2.537, 4.395, 0.0], [-5.075, 0.0, 0.0], [0.0, 0.0, 42.0]], "atoms_Å": ["Ta -2.54 1.47 1.00 held", "N -1.69 2.93 2.44 held", "Ta -2.54 1.47 3.88 held", "N -1.69 2.93 5.33", "Ta -2.54 1.47 6.77", "N -1.69 2.96 8.22", "Ta -2.54 1.52 9.62", "Ta 0.00 0.00 1.00 held", "N 0.85 1.47 2.44 held", "Ta 0.00 0.00 3.88 held", "N 0.84 1.47 5.34", "Ta 0.00 0.00 6.79", "N 0.85 1.46 8.22", "Ta 0.03 -0.02 9.72", "Ta 0.00 2.93 1.00 held", "N -1.69 0.00 2.44 held", "Ta 0.00 2.93 3.88 held", "N -1.69 -0.00 5.34", "Ta 0.00 2.93 6.79", "N -1.68 0.01 8.24", "Ta -0.05 2.99 9.70", "O -1.78 0.16 11.06", "C -3.19 -0.18 11.50", "O -3.94 1.04 11.27", "C -3.19 -0.62 12.94", "C -4.57 -0.97 13.47", "C -4.49 -1.63 14.85", "C -5.85 -1.97 15.46", "C -5.72 -2.68 16.81", "C -7.07 -3.02 17.46", "C -6.93 -3.73 18.80", "C -8.27 -4.05 19.46", "H -2.53 -1.51 13.00", "H -2.72 0.17 13.56", "H -5.20 -0.05 13.52", "H -5.08 -1.65 12.76", "H -3.93 -0.98 15.54", "H -3.89 -2.56 14.76", "H -6.43 -2.60 14.76", "H -6.44 -1.04 15.59", "H -5.14 -3.61 16.68", "H -5.13 -2.05 17.50", "H -7.65 -2.09 17.59", "H -7.66 -3.65 16.77", "H -6.35 -4.66 18.66", "H -6.32 -3.10 19.48", "H -8.89 -4.69 18.80", "H -8.85 -3.13 19.65", "H -8.14 -4.57 20.42"]}, "run_times": ["rev-vdW-DF2 relaxation of a molecule in VASP, with the learned potential PET-MAD-S choosing the steps, 2 runs (29 atoms): 282 to 550 s each on 32 vCPUs (AMD EPYC, Intel Xeon).", "single points of a molecule in VASP, in rev-vdW-DF2, optB88-vdW, BEEF-vdW (29 atoms): 417 s on 32 vCPUs (AMD EPYC).", "single points of a molecule in VASP, in r²SCAN+rVV10 (29 atoms): 352 s on 32 vCPUs (AMD EPYC).", "rev-vdW-DF2 relaxation of a molecule in VASP, with the learned potential PET-MAD-S choosing the steps (2 atoms): 160 s on 8 vCPUs (AMD EPYC).", "single points of a molecule in VASP, in rev-vdW-DF2, optB88-vdW, BEEF-vdW (2 atoms): 206 s on 8 vCPUs (AMD EPYC).", "single points of a molecule in VASP, in r²SCAN+rVV10 (2 atoms): 183 s on 8 vCPUs (AMD EPYC).", "search over packings with the learned potential PET-MAD-S and D3, 12 runs (55 to 105 atoms): 360 to 719 s each on 32 vCPUs (AMD EPYC, Intel Xeon).", "rev-vdW-DF2 relaxation in VASP, with the learned potential PET-MAD-S choosing the steps, 6 runs (91 to 105 atoms): 2,271 to 5,244 s each on 32 vCPUs (AMD EPYC, Intel Xeon).", "rev-vdW-DF2 relaxation in VASP, with the learned potential PET-MAD-S choosing the steps, 11 runs (21 to 49 atoms): 993 to 4,031 s each on 16 vCPUs (AMD EPYC, Intel Xeon).", "single points in VASP, in rev-vdW-DF2, optB88-vdW, BEEF-vdW, 2 runs (91 to 105 atoms): 3,419 to 3,685 s each on 32 vCPUs (AMD EPYC).", "single points in VASP, in r²SCAN+rVV10, 6 runs (21 to 105 atoms): 2,293 to 11,363 s each on 32 vCPUs (AMD EPYC, Intel Xeon).", "single points in VASP, in rev-vdW-DF2, with spin, 2 runs (91 to 105 atoms): 1,084 to 1,409 s each on 32 vCPUs (AMD EPYC, Intel Xeon).", "single points in VASP, in rev-vdW-DF2, optB88-vdW, BEEF-vdW, 4 runs (21 to 49 atoms): 1,378 to 3,958 s each on 16 vCPUs (AMD EPYC).", "search over packings with the learned potential PET-MAD-S and D3, 6 runs (31 to 49 atoms): 143 to 343 s each on 16 vCPUs (AMD EPYC, Intel Xeon).", "single points in VASP, in rev-vdW-DF2, with spin (49 atoms): 1,299 s on 16 vCPUs (AMD EPYC)."]}